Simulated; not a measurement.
{"material": "P3₂21 SiO₂(01-11) on P4₂/mcm AgTaF₆(102)", "family": "junctions of semiconductors and insulators", "design": {"substrate": "AgTaF6", "film": "SiO2", "fit": 1}, "method": "One abrupt interface between two stoichiometric slabs in vacuum, at 0 K, with the film strained to the substrate. Indices are on the axes of each space group's standard setting. Each crystal was relaxed beforehand in r²SCAN+rVV10 in VASP. The learned potential PET-MAD ranked its faces and endings, and with D3 chose the arrangement, and but for magnetic metals and some other magnets set the film's thinning and inner displacements and each slab's far face, which DFT holds as they are. r²SCAN+rVV10 in our DFT code (PAW, 480 eV, dipole correction) relaxed up to 6 Å on each side of the interface, and the same atoms of each slab alone, for up to three pairs of endings. The values are those of the pair with the highest work of separation less the cost of its two cuts, which is the potential's less what the bare slabs gain in DFT. That pair's bare film is then compared, by its shape, with a table, made once beforehand, of the substrates that this library's calculations relaxed for the same cut of its face. Here the most like of them lies clearly above the lowest in a cell that tiles this one, of those with no more paired anions. So the film is also started from that lowest slab, strained to fit, and relaxed and run in the same way as the search's. It ends 1.12 J/m² lower, so the work of separation, the film's bare levels and the dipole are that film's. The field that carries the film's band edges to the interface in the joined cell is still fitted with the search's own film. Band edges are those of the unstrained bulk crystals in HSE06, plus any spin–orbit shift, lined up by the atoms' potentials in each slab's middle, and followed to the interface along any field there. The spin–orbit shifts of AgTaF₆ are from r²SCAN in VASP. For AgTaF₆, VASP's first run ended with a residual of over 0.02 in its density, so the shifts are a second's, which left the kinetic energy's density unmixed.", "check_against_measurements": {"summary": "The valence offsets were compared with published measurements on 103 pairs, whatever face was measured, and the conduction offsets on 40, many of them derived from measured gaps. They were 0.91 and 0.93 eV off (root mean square). Half of the valence offsets were within 0.38 eV, but 19 missed by over 1 eV, and the worst by 3.9 eV. Sorted afterwards, those with a face that is said to be made neutral by a partly filled plane, or with a warning of a field, did no better than predicting no change, and those with a gap of over 6 eV were about 1.2 eV off. The work and the dipole are unchecked. About a fifth of the library was added after this comparison: most of its magnets, ordered alloys and semimetals, every crystal of over 24 atoms, and those with Pr, Nd or a noble gas.", "properties": {"valence offset": {"bar": "missed, with a mean error in a change of 0.92 eV, against a bar of 0.35 and 1.76 for predicting no change", "least_change_taken_as_resolved": "0.95 eV"}, "conduction offset": {"bar": "missed, with a mean error in a change of 0.70 eV, against a bar of 0.35 and 1.42 for predicting no change", "least_change_taken_as_resolved": "0.95 eV"}}}, "warnings": ["Nothing tests how far the two crystals would react in time, or whether this interface could be grown. Other faces, endings or oxygen contents can give very different values."], "caution": "Some of these results are doubtful; see the notes after them.", "substrate": {"formula": "AgTaF6", "space_group": "P4_2/mcm", "lattice_lengths_A": [4.951, 4.951, 9.277], "face": "(102)", "cells_in_the_ending": 1, "outer_planes_before_relaxing": "F₂, F₂ at 0.7 Å, F₂ at 1.3 Å, Ag₂Ta₂ at 1.6 Å (the cut goes through a plane of F₄, and leaves it partly filled, with F₂)", "on_the_relaxed_bare_face": "each element's outermost atom lies at a depth of 0.0 Å for F, 1.6 Å for Ta and 2.0 Å for Ag", "hse06_gap_eV": 5.2, "r2scan_rvv10_gap_without_spin_orbit_coupling_eV": 3.81, "spin_orbit_coupling_included": true, "bare_ionisation_energy_eV": 8.62, "bare_electron_affinity_eV": 3.42}, "film": {"formula": "SiO2", "space_group": "P3_221", "lattice_lengths_A": [4.874, 4.874, 5.383], "face": "(01-11)", "cells_in_the_ending": 1, "outer_planes_before_relaxing": "O, SiO at 0.9 Å, SiO₂ at 1.3 Å, SiO at 1.7 Å", "on_the_relaxed_bare_face": "each element's outermost atom lies at a depth of 0.0 Å for O and 0.9 Å for Si", "note": "The lattice lengths are the unstrained crystal's, and the bare levels the strained film's.", "hse06_gap_eV": 7.86, "r2scan_rvv10_gap_without_spin_orbit_coupling_eV": 6.59, "spin_orbit_coupling_included": false, "bare_ionisation_energy_eV": 9.22, "bare_electron_affinity_eV": 1.36}, "fit": "2 cells of SiO₂(01-11) on 1 of AgTaF₆(102), with [2-1-10] along [010], in 67.2 Å² and 204 atoms; the film is strained by +1.6% and −0.8% in the plane and −0.2% along its normal", "values": {"valence_offset_eV": -1.78, "conduction_offset_eV": 0.88, "work_of_separation_J_per_m2": 1.2, "shortest_distance_across_A": 1.58, "interface_dipole_eV": -1.18, "alignment": "straddling (type I), with the lower conduction edge in AgTaF₆ and the higher valence edge in AgTaF₆"}, "standard_errors": {}, "definitions": {"valence_offset_eV": "The film's valence edge less the substrate's.", "conduction_offset_eV": "The film's conduction edge less the substrate's.", "work_of_separation_J_per_m2": "The energy to part the interface into two relaxed slabs, with the film still strained.", "shortest_distance_across_A": "The shortest distance between an atom of the substrate and one of the film.", "interface_dipole_eV": "How far joining raises the film's levels against the substrate's, from where a common vacuum level puts them."}, "search": ["the learned potential PET-MAD, with D3's dispersion, relaxed 32 placings, and has a work of separation of 2.23 J/m² for this one, against its own bare slabs", "AgTaF₆ ends, before relaxing and in one cell of its face, in F₂, F₂ at 0.7 Å, F₂ at 1.3 Å, Ag₂Ta₂ at 1.6 Å (the cut goes through a plane of F₄, and leaves it partly filled, with F₂)", "SiO₂ ends, before relaxing and in one cell of its face, in O, SiO at 0.9 Å, SiO₂ at 1.3 Å, SiO at 1.7 Å", "SiO₂ is chiral, and the search may have laid it in either hand"], "other_endings": [], "bonding": "shortest distance across 1.58 Å (Si–F, the film's atom first); contacts within 1.17 times their covalent radii and 0.7 Å of both atoms' shortest: Si–F 3.0 per nm² at 1.58–1.59 Å, O–Ta 3.0 per nm² at 1.92–1.93 Å", "structure": {"cell_A": [[4.951, 0.0, 0.0], [0.0, 13.568, 0.0], [0.0, 0.0, 53.76]], "symbols": "F F F F F F Ag Ag Ta Ta F F F F F F F F F F F F Ag Ag Ta Ta F F F F F F F F F F F F Ag Ag Ta Ta F F F F F F F F F F F F Ag Ag Ta Ta F F F F F F F F F F F F Ag Ag Ta Ta F F F F F F F F F F F F Ag Ag Ta Ta F F F F F F O Si O O Si O O Si O O Si O O Si O O Si O O Si O O Si O O Si O O Si O O Si O O Si O O Si O O Si O O Si O O Si O O Si O O Si O O Si O O Si O O Si O O Si O O Si O O Si O O Si O O Si O O Si O O Si O O Si O O Si O O Si O O Si O O Si O O Si O O Si O O Si O", "substrate_atoms": 96, "positions_from_the_learned_potential_A": [[3.42, 0.68, 6.88], [1.53, 7.42, 6.86], [3.65, 5.95, 7.86], [1.32, 12.75, 7.86], [3.52, 8.76, 8.03], [1.43, 1.98, 8.06], [0.07, 3.77, 8.83], [4.86, 10.54, 8.84], [2.42, 7.25, 8.49], [2.53, 0.47, 8.51], [1.27, 5.82, 9.03], [3.7, 12.61, 9.02], [1.17, 8.45, 9.35], [3.79, 1.66, 9.38], [1.62, 0.42, 10.21], [3.34, 7.22, 10.19], [3.35, 4.4, 10.4], [1.6, 11.18, 10.4], [3.87, 9.95, 11.15], [1.07, 3.18, 11.15], [3.44, 12.54, 11.79], [1.52, 5.77, 11.79], [4.87, 7.54, 11.93], [0.06, 0.76, 11.92], [2.49, 10.92, 12.07], [2.46, 4.14, 12.07], [1.54, 9.29, 12.3], [3.41, 2.51, 12.3], [1.12, 11.87, 12.99], [3.83, 5.08, 12.99], [1.52, 3.88, 13.7], [3.44, 10.66, 13.7], [3.44, 7.92, 13.82], [1.52, 1.14, 13.82], [3.83, 13.5, 14.52], [1.12, 6.72, 14.52], [3.44, 2.54, 15.13], [1.52, 9.32, 15.13], [0.0, 11.1, 15.45], [0.0, 4.32, 15.45], [2.48, 0.92, 15.45], [2.48, 7.71, 15.45], [1.52, 12.88, 15.77], [3.44, 6.09, 15.77], [1.12, 1.91, 16.38], [3.83, 8.7, 16.38], [1.52, 7.49, 17.08], [3.44, 0.71, 17.08], [3.44, 11.54, 17.2], [1.52, 4.75, 17.2], [3.83, 3.55, 17.91], [1.12, 10.33, 17.91], [3.44, 6.15, 18.51], [1.52, 12.94, 18.51], [0.0, 1.14, 18.84], [0.0, 7.93, 18.84], [2.48, 4.54, 18.84], [2.48, 11.32, 18.84], [1.52, 2.92, 19.16], [3.44, 9.7, 19.16], [1.12, 5.52, 19.76], [3.83, 12.31, 19.76], [1.52, 11.11, 20.47], [3.44, 4.32, 20.47], [3.44, 1.58, 20.59], [1.52, 8.36, 20.59], [3.83, 7.16, 21.29], [1.12, 0.38, 21.29], [3.48, 9.74, 21.95], [1.43, 2.99, 21.94], [4.74, 4.87, 22.47], [0.06, 11.56, 22.3], [2.47, 8.15, 22.23], [2.45, 1.4, 22.19], [1.47, 6.55, 22.56], [3.44, 13.39, 22.6], [1.16, 9.19, 23.11], [3.83, 2.47, 23.01], [1.63, 1.2, 23.9], [3.41, 7.84, 23.86], [3.02, 4.97, 24.15], [1.2, 11.99, 24.28], [2.24, 11.23, 26.58], [0.65, 4.14, 25.09], [1.22, 0.11, 26.48], [1.44, 6.51, 25.75], [4.52, 7.96, 26.03], [4.62, 1.61, 25.15], [0.56, 11.92, 26.11], [2.26, 4.79, 25.91], [4.8, 10.19, 25.62], [2.83, 2.97, 25.83], [3.98, 12.86, 25.4], [3.84, 5.73, 26.47], [4.79, 2.49, 27.39], [2.17, 8.75, 27.16], [4.65, 4.96, 46.9], [0.0, 0.08, 44.92], [2.9, 2.97, 46.11], [1.0, 1.1, 45.63], [3.83, 4.29, 45.79], [3.45, 0.52, 45.09], [2.74, 5.33, 44.99], [2.41, 1.76, 45.22], [4.68, 3.77, 44.43], [2.18, 2.21, 43.66], [4.74, 4.18, 42.91], [0.34, 0.35, 43.0], [0.83, 5.42, 42.64], [1.25, 1.73, 42.47], [3.33, 4.63, 42.25], [0.21, 2.87, 42.04], [2.27, 5.78, 42.06], [2.19, 1.41, 41.22], [2.19, 6.09, 40.48], [2.23, 1.67, 39.62], [0.31, 4.57, 39.49], [3.23, 2.91, 39.32], [1.25, 5.85, 39.19], [0.75, 2.0, 39.06], [2.78, 0.34, 38.9], [4.71, 3.24, 38.76], [2.19, 5.61, 37.9], [4.66, 3.51, 37.17], [2.23, 5.87, 36.31], [2.78, 1.99, 36.17], [0.75, 0.32, 36.0], [3.72, 3.27, 35.88], [0.75, 6.21, 35.75], [2.78, 4.54, 35.59], [2.23, 0.66, 35.45], [4.66, 3.03, 34.59], [2.19, 0.92, 33.85], [4.74, 3.28, 32.99], [2.81, 6.18, 32.75], [0.81, 4.51, 32.66], [1.27, 0.66, 32.55], [3.28, 3.61, 32.4], [0.33, 1.95, 32.27], [2.27, 4.83, 32.05], [2.27, 0.43, 31.31], [2.23, 5.03, 30.44], [2.22, 0.68, 29.72], [0.21, 3.64, 29.62], [3.17, 1.95, 29.34], [1.2, 4.85, 29.2], [0.7, 1.03, 29.3], [0.35, 6.2, 28.99], [4.69, 2.26, 28.95], [1.88, 4.55, 27.77], [2.18, 11.74, 46.9], [2.48, 6.87, 44.92], [0.42, 9.75, 46.11], [3.47, 7.88, 45.63], [1.35, 11.08, 45.79], [0.98, 7.31, 45.09], [0.26, 12.11, 44.99], [4.89, 8.54, 45.22], [2.21, 10.56, 44.43], [4.66, 8.99, 43.66], [2.26, 10.96, 42.91], [2.82, 7.13, 43.0], [3.3, 12.2, 42.64], [3.73, 8.52, 42.47], [0.86, 11.41, 42.25], [2.68, 9.65, 42.04], [4.74, 12.56, 42.06], [4.66, 8.19, 41.22], [4.66, 12.87, 40.48], [4.7, 8.46, 39.62], [2.78, 11.35, 39.49], [0.75, 9.69, 39.32], [3.72, 12.63, 39.19], [3.23, 8.79, 39.06], [0.3, 7.12, 38.9], [2.23, 10.03, 38.76], [4.66, 12.4, 37.9], [2.19, 10.29, 37.17], [4.7, 12.66, 36.31], [0.31, 8.77, 36.17], [3.23, 7.11, 36.0], [1.25, 10.05, 35.88], [3.23, 12.99, 35.75], [0.3, 11.33, 35.59], [4.71, 7.44, 35.45], [2.19, 9.81, 34.59], [4.66, 7.71, 33.85], [2.23, 10.07, 32.99], [0.31, 12.95, 32.77], [3.23, 11.31, 32.68], [3.75, 7.48, 32.55], [0.76, 10.39, 32.41], [2.79, 8.75, 32.26], [4.7, 11.61, 32.08], [4.76, 7.29, 31.31], [4.61, 11.8, 30.48], [4.75, 7.51, 29.72], [2.84, 10.36, 29.17], [0.76, 8.76, 29.31], [3.76, 11.69, 29.1], [3.24, 7.78, 29.22], [2.76, 12.95, 28.96], [2.25, 8.95, 28.74], [4.78, 11.67, 27.86]], "relaxed_positions_A": [[3.42, 0.68, 6.88], [1.53, 7.42, 6.86], [3.65, 5.95, 7.86], [1.32, 12.75, 7.86], [3.52, 8.76, 8.03], [1.43, 1.98, 8.06], [0.07, 3.77, 8.83], [4.86, 10.54, 8.84], [2.42, 7.25, 8.49], [2.53, 0.47, 8.51], [1.27, 5.82, 9.03], [3.7, 12.61, 9.02], [1.17, 8.45, 9.35], [3.79, 1.66, 9.38], [1.62, 0.42, 10.21], [3.34, 7.22, 10.19], [3.35, 4.4, 10.4], [1.6, 11.18, 10.4], [3.87, 9.95, 11.15], [1.07, 3.18, 11.15], [3.44, 12.54, 11.79], [1.52, 5.77, 11.79], [4.87, 7.54, 11.93], [0.06, 0.76, 11.92], [2.49, 10.92, 12.07], [2.46, 4.14, 12.07], [1.54, 9.29, 12.3], [3.41, 2.51, 12.3], [1.12, 11.87, 12.99], [3.83, 5.08, 12.99], [1.52, 3.88, 13.7], [3.44, 10.66, 13.7], [3.44, 7.92, 13.82], [1.52, 1.14, 13.82], [3.83, 13.5, 14.52], [1.12, 6.72, 14.52], [3.44, 2.54, 15.13], [1.52, 9.32, 15.13], [0.0, 11.1, 15.45], [0.0, 4.32, 15.45], [2.48, 0.92, 15.45], [2.48, 7.71, 15.45], [1.52, 12.88, 15.77], [3.44, 6.09, 15.77], [1.12, 1.91, 16.38], [3.83, 8.7, 16.38], [1.52, 7.49, 17.08], [3.44, 0.71, 17.08], [3.44, 11.54, 17.2], [1.52, 4.75, 17.2], [3.83, 3.55, 17.91], [1.12, 10.33, 17.91], [3.44, 6.15, 18.51], [1.52, 12.94, 18.51], [0.0, 1.14, 18.84], [0.0, 7.93, 18.84], [2.48, 4.54, 18.84], [2.48, 11.32, 18.84], [1.52, 2.92, 19.16], [3.44, 9.7, 19.16], [1.12, 5.52, 19.76], [3.83, 12.31, 19.76], [1.52, 11.11, 20.47], [3.44, 4.32, 20.47], [3.44, 1.58, 20.59], [1.52, 8.36, 20.59], [3.83, 7.16, 21.29], [1.12, 0.38, 21.29], [3.48, 9.74, 21.94], [1.42, 3.0, 21.93], [4.76, 4.86, 22.44], [0.03, 11.58, 22.26], [2.47, 8.15, 22.23], [2.44, 1.42, 22.19], [1.47, 6.56, 22.56], [3.45, 13.41, 22.61], [1.16, 9.19, 23.11], [3.82, 2.5, 22.99], [1.64, 1.22, 23.9], [3.41, 7.84, 23.86], [3.03, 4.97, 24.15], [1.16, 12.02, 24.27], [2.23, 11.23, 26.57], [0.65, 4.14, 25.08], [1.22, 0.11, 26.49], [1.45, 6.51, 25.76], [4.54, 7.95, 25.97], [4.62, 1.62, 25.11], [0.55, 11.93, 26.1], [2.27, 4.78, 25.9], [4.78, 10.2, 25.61], [2.82, 2.96, 25.83], [3.97, 12.88, 25.44], [3.86, 5.7, 26.46], [4.79, 2.49, 27.38], [2.16, 8.77, 27.16], [4.65, 4.96, 46.89], [0.0, 0.08, 44.91], [2.9, 2.96, 46.1], [1.0, 1.09, 45.62], [3.83, 4.29, 45.78], [3.45, 0.52, 45.08], [2.74, 5.32, 44.98], [2.41, 1.75, 45.21], [4.68, 3.77, 44.42], [2.18, 2.21, 43.65], [4.74, 4.18, 42.9], [0.34, 0.35, 42.99], [0.82, 5.41, 42.63], [1.25, 1.73, 42.46], [3.33, 4.62, 42.25], [0.21, 2.86, 42.03], [2.27, 5.78, 42.05], [2.19, 1.41, 41.21], [2.19, 6.09, 40.47], [2.23, 1.67, 39.61], [0.31, 4.57, 39.48], [3.23, 2.9, 39.31], [1.25, 5.85, 39.18], [0.75, 2.0, 39.05], [2.78, 0.34, 38.89], [4.71, 3.24, 38.75], [2.19, 5.61, 37.89], [4.66, 3.5, 37.16], [2.23, 5.87, 36.3], [2.78, 1.98, 36.16], [0.75, 0.32, 35.99], [3.72, 3.26, 35.87], [0.75, 6.2, 35.74], [2.78, 4.54, 35.58], [2.23, 0.66, 35.44], [4.66, 3.03, 34.58], [2.19, 0.92, 33.84], [4.74, 3.28, 32.98], [2.81, 6.18, 32.75], [0.8, 4.51, 32.65], [1.27, 0.66, 32.55], [3.27, 3.61, 32.4], [0.33, 1.95, 32.26], [2.27, 4.83, 32.05], [2.26, 0.43, 31.3], [2.23, 5.04, 30.44], [2.22, 0.68, 29.7], [0.21, 3.64, 29.62], [3.16, 1.95, 29.34], [1.21, 4.85, 29.19], [0.7, 1.02, 29.29], [0.35, 6.2, 28.98], [4.69, 2.26, 28.95], [1.89, 4.54, 27.77], [2.18, 11.74, 46.89], [2.48, 6.87, 44.91], [0.42, 9.75, 46.1], [3.47, 7.88, 45.62], [1.35, 11.08, 45.78], [0.98, 7.3, 45.08], [0.26, 12.11, 44.98], [4.89, 8.54, 45.21], [2.21, 10.56, 44.42], [4.66, 8.99, 43.65], [2.26, 10.96, 42.9], [2.82, 7.13, 42.99], [3.3, 12.2, 42.63], [3.73, 8.52, 42.46], [0.86, 11.41, 42.25], [2.68, 9.65, 42.03], [4.74, 12.56, 42.05], [4.66, 8.19, 41.21], [4.66, 12.87, 40.47], [4.7, 8.45, 39.61], [2.78, 11.35, 39.48], [0.75, 9.69, 39.31], [3.72, 12.63, 39.18], [3.23, 8.79, 39.05], [0.3, 7.12, 38.89], [2.23, 10.02, 38.75], [4.66, 12.39, 37.89], [2.19, 10.29, 37.16], [4.7, 12.66, 36.3], [0.31, 8.77, 36.16], [3.23, 7.1, 35.99], [1.25, 10.05, 35.87], [3.23, 12.99, 35.74], [0.3, 11.32, 35.58], [4.71, 7.44, 35.44], [2.19, 9.81, 34.58], [4.66, 7.7, 33.84], [2.23, 10.07, 32.98], [0.31, 12.95, 32.77], [3.23, 11.3, 32.68], [3.75, 7.47, 32.54], [0.76, 10.39, 32.4], [2.79, 8.75, 32.25], [4.7, 11.62, 32.07], [4.76, 7.28, 31.3], [4.61, 11.81, 30.47], [4.75, 7.51, 29.71], [2.84, 10.36, 29.18], [0.76, 8.76, 29.32], [3.76, 11.69, 29.09], [3.24, 7.77, 29.21], [2.76, 12.95, 28.95], [2.25, 8.95, 28.74], [4.79, 11.67, 27.86]], "largest_force_eV_per_A": 0.071}, "notes_on_the_results": {"warnings": ["AgTaF₆'s bare levels, and so the dipole, are those of its partly filled plane, and may be far from a real surface's. So may the line-up, where the crystals hardly bond.", "Alone, the slab of SiO₂ has states deep in its gap, as a face that isn't fully reconstructed does. Its bare levels, the dipole and the work may therefore be far from a real surface's, and so may the line-up where the crystals hardly bond.", "The joined cell has rearranged, moving an atom of F in AgTaF₆ by 3.1 Å, and another search could end elsewhere.", "The crystals have begun to react or mix, and the values include that. These atoms have lost at least half of their shortest bonds to their own crystal, and are bonded to the other: 2 F of AgTaF₆ (from Ta to Si).", "Alone, the slab of SiO₂ has rearranged, moving an atom of O by 1.9 Å. Its bare levels are that slab's, and the work is measured against it.", "The joined cell is the search's own, and wasn't started again from the lower bare film, so it may not be the lowest. A lower one would have a higher work, and could have another line-up and dipole.", "The comparison with measurements had each search's own bare slabs and joined cell, so it doesn't test a work that is found this way."]}, "run_times": ["structure search with the learned potential PET-MAD and D3 (204 atoms): 771 s on 16 vCPUs (AMD EPYC).", "r²SCAN+rVV10 potentials and edges of a bulk crystal in our DFT code, 2 runs (9 to 16 atoms): 7 to 8 s each on 16 vCPUs (AMD EPYC).", "HSE06 band edges of a bulk crystal in our DFT code, 2 runs (9 to 16 atoms): 9 to 16 s each on 16 vCPUs (AMD EPYC).", "r²SCAN+rVV10 relaxation of a slab in our DFT code, 3 runs (96 to 204 atoms): 67 to 390 s each on 16 vCPUs (AMD EPYC).", "r²SCAN+rVV10 single point of a slab in our DFT code, 3 runs (96 to 204 atoms): 28 to 148 s each on 16 vCPUs (AMD EPYC).", "r²SCAN+rVV10 relaxation of the film that starts from the table's slab in our DFT code (108 atoms): 141 s on 16 vCPUs (Intel Xeon).", "r²SCAN+rVV10 single point of the film that starts from the table's slab in our DFT code (108 atoms): 31 s on 16 vCPUs (Intel Xeon).", "HSE06 band edges of AgTaF₆, at listed points and over the zone, in our DFT code (16 atoms): 19 s on 16 vCPUs (AMD EPYC).", "HSE06 band edges of SiO₂, at listed points and over the zone, in our DFT code (9 atoms): 8 s on 16 vCPUs (AMD EPYC)."]}